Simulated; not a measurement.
{"series": "Adsorption of the hydrides of C, N, O and F on Si(111), with one F on each top Si atom, beyond DFT", "what_changes": "the element", "about": "These values are gathered from the members' own records, and the series may have further members that aren't given here. A pair of members is compared in the methods that have both. The methods disagree on it if two put it in opposite orders, each by more than any stated margin, and it's otherwise too close to tell if one is within that margin. Signs are counted likewise. A percentage is null where the mean size is within the margin. Agreement between methods doesn't show that they're right.", "quantities": [{"quantity": "adsorption energy, in eV", "methods_and_checks": ["Plane-wave PAW DFT, with one adsorbate in a periodic slab's cell. A learned potential proposed the poses, r²SCAN+rVV10 relaxed the best, and the other functionals took its lowest structure, which they relaxed again on metals and left as it was elsewhere, so another form may be lower in them. Each value is for the lowest structure found in which the adsorbate stays whole, counted from the clean slab and the free adsorbate, and is negative for binding. A member that reacted in every start, or in effect in its lowest structure, is missing. Reactions weren't searched for and no barrier was calculated, so a member with no remark on a lower product may be only metastable too. Members can also differ in their cell, as each one's coverage shows, and unlike surfaces in their slab's thickness and in how fully they're ended. The methods beyond DFT are single points on r²SCAN+rVV10's structures. The RPA takes the whole slab and PBEsol's orbitals, and rSE adds renormalised single excitations. A CCSD(T)-corrected value is RPA+rSE's on the slab, or failing that r²SCAN+rVV10's, plus CCSD(T)'s difference from it on a capped cluster."], "members": [{"member": "NH3", "note": "0.9 per nm²; no bond to the surface; in r²SCAN+rVV10 its class is unchecked against measurements; in CCSD(T) its class is unchecked against measurements", "CCSD(T)-corrected": -0.33, "RPA+rSE": -0.41, "RPA": -0.27, "r²SCAN+rVV10": -0.42, "rev-vdW-DF2": -0.37, "RPBE-D3": -0.31, "HSE06-D3": -0.35, "ωB97M-V": -0.42}, {"member": "H2O", "note": "0.9 per nm²; no bond to the surface; in r²SCAN+rVV10 its class is unchecked against measurements; in CCSD(T) its class is unchecked against measurements", "CCSD(T)-corrected": -0.2, "RPA+rSE": -0.26, "RPA": -0.14, "r²SCAN+rVV10": -0.29, "rev-vdW-DF2": -0.2, "RPBE-D3": -0.09, "HSE06-D3": -0.18, "ωB97M-V": -0.31}, {"member": "HF", "note": "0.9 per nm²; hydrogen-bonded; in r²SCAN+rVV10 its class is unchecked against measurements; in CCSD(T) its class is unchecked against measurements", "CCSD(T)-corrected": -0.07, "RPA+rSE": -0.14, "RPA": -0.01, "r²SCAN+rVV10": -0.17, "rev-vdW-DF2": -0.08, "RPBE-D3": 0.04, "HSE06-D3": -0.05, "ωB97M-V": -0.14}], "agreement": {"margin": 0.05, "all methods": {"on_each_member's_sign": {"agree": 2, "disagree": 0, "too_close_to_tell": 1}, "on_each_pair's_order": {"agree": 3, "disagree": 0}}, "RPA+rSE against CCSD(T)-corrected": {"on_each_member's_sign": {"agree": 3, "disagree": 0}, "on_each_pair's_order": {"agree": 3, "disagree": 0}, "mean_difference": -0.07, "mean_absolute_difference_as_percent_of_the_mean_size": 35.0, "mean_absolute_difference_in_changes_between_members_as_percent_of_their_mean_size": 7.7}, "RPA against CCSD(T)-corrected": {"on_each_member's_sign": {"agree": 2, "disagree": 0, "too_close_to_tell": 1}, "on_each_pair's_order": {"agree": 3, "disagree": 0}, "mean_difference": 0.06, "mean_absolute_difference_as_percent_of_the_mean_size": 30.0, "mean_absolute_difference_in_changes_between_members_as_percent_of_their_mean_size": 0.0}, "r²SCAN+rVV10 against CCSD(T)-corrected": {"on_each_member's_sign": {"agree": 3, "disagree": 0}, "on_each_pair's_order": {"agree": 3, "disagree": 0}, "mean_difference": -0.0933, "mean_absolute_difference_as_percent_of_the_mean_size": 46.7, "mean_absolute_difference_in_changes_between_members_as_percent_of_their_mean_size": 3.8}, "rev-vdW-DF2 against CCSD(T)-corrected": {"on_each_member's_sign": {"agree": 3, "disagree": 0}, "on_each_pair's_order": {"agree": 3, "disagree": 0}, "mean_difference": -0.0167, "mean_absolute_difference_as_percent_of_the_mean_size": 8.3, "mean_absolute_difference_in_changes_between_members_as_percent_of_their_mean_size": 15.4}, "RPBE-D3 against CCSD(T)-corrected": {"on_each_member's_sign": {"agree": 2, "disagree": 0, "too_close_to_tell": 1}, "on_each_pair's_order": {"agree": 3, "disagree": 0}, "mean_difference": 0.08, "mean_absolute_difference_as_percent_of_the_mean_size": 40.0, "mean_absolute_difference_in_changes_between_members_as_percent_of_their_mean_size": 34.6}, "HSE06-D3 against CCSD(T)-corrected": {"on_each_member's_sign": {"agree": 2, "disagree": 0, "too_close_to_tell": 1}, "on_each_pair's_order": {"agree": 3, "disagree": 0}, "mean_difference": 0.00667, "mean_absolute_difference_as_percent_of_the_mean_size": 10.0, "mean_absolute_difference_in_changes_between_members_as_percent_of_their_mean_size": 15.4}, "ωB97M-V against CCSD(T)-corrected": {"on_each_member's_sign": {"agree": 3, "disagree": 0}, "on_each_pair's_order": {"agree": 3, "disagree": 0}, "mean_difference": -0.09, "mean_absolute_difference_as_percent_of_the_mean_size": 45.0, "mean_absolute_difference_in_changes_between_members_as_percent_of_their_mean_size": 15.4}}}]}